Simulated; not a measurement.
{"formula": "NaBa2ReN4", "space_group": "P2_1/m", "property": "orbital make-up of the electronic states", "method": {"name": "r²SCAN, with Löwdin's projections of the states", "program": "our DFT code", "known_error": "In our tests on 61 crystals, our DFT code and VASP agreed within 0.05 eV on a centre and 1 point on a share nine times in ten, but another choice of orbitals often changes a share by 10 to 60% of itself, and typically moves a centre by 0.1 eV, or by 0.3 for an early metal's d and 0.7 for a metal's p."}, "notes": ["Our DFT code projects the states on free atoms' orbitals, made orthogonal by Löwdin's method, and our own script averages over energy, so counts and shares are approximate.", "A shell's centre is the mean energy of the middle 80% of its filled states, over all its element's atoms, and its marks are the means around their 10% and 90% points. Its count includes its share of the bonds, so a formally empty shell has one too.", "What a shell has below the lowest energy that is counted, as in the 2s bands of N, O and F, is left out, so its count can be short.", "Energies are from the valence-band top, and states are counted down to −12 eV, or −17 for Ba 5p. A shell may have gaps between its marks, so its centre is a mean and needn't be a level. Weight in a distant band can pull a mark far out, and the centre too.", "The shares of the highest filled and the lowest empty state are means over any states that are degenerate with them. Those within 0.3 eV can differ, since a flatter band nearby can outweigh that state.", "The rest of the states lies in shells that aren't named, such as most elements' outer s, or in no orbital, as between the atoms. Most metals' empty p shells aren't projected on, so their neighbours' counts and shares take in part of that weight.", "The empty d shell of Ba is projected on for the shares, and not for the counts.", "The d shell of Ba is wide enough to take in part of the neighbours' states, so its weight in the filled states can be too high.", "These states are calculated without spin–orbit coupling, which would split Ba 5p and Re 5d.", "The remaining notes are on the crystal's structure and ground state.", "The gap in r²SCAN is typically 20 to 30% too narrow, by our tests."], "values": {"filled_shells": {"Ba 5p": {"electrons_per_atom": 6.0, "centre_eV": -11.6, "lower_mark_eV": -13.0, "upper_mark_eV": -10.7}, "Re 5d": {"electrons_per_atom": 4.5, "centre_eV": -3.69, "lower_mark_eV": -5.7, "upper_mark_eV": -3.4}, "N 2p": {"electrons_per_atom": 4.3, "centre_eV": -1.75, "lower_mark_eV": -3.8, "upper_mark_eV": -0.2}}, "shares_within_0.3_eV_of_the_valence_band_top_percent": {"N 2p": 91, "Ba 5d": 5, "the rest": 4}, "shares_within_0.3_eV_of_the_conduction_band_bottom_percent": {"Ba 5d": 36, "Re 5d": 32, "N 2p": 19, "the rest": 13}, "shares_of_the_highest_filled_state_percent": {"N 2p": 94, "Ba 5d": 3, "the rest": 3}, "shares_of_the_lowest_empty_state_percent": {"Ba 5d": 37, "Re 5d": 33, "N 2p": 17, "the rest": 13}}, "structure": {"cell": {"a": 6.477, "b": 6.118, "c": 7.565, "beta": 102.63}, "sites": [["Na", "2e", 0.2226, 0.25, 0.2982], ["Ba", "2e", 0.7514, 0.25, 0.4611], ["Ba", "2e", 0.7568, 0.25, 0.9625], ["Re", "2e", 0.2188, 0.25, 0.7865], ["N", "2e", 0.3554, 0.25, 0.0222], ["N", "2e", 0.4098, 0.25, 0.6399], ["N", "4f", 0.0464, 0.0131, 0.7404]], "relaxed_in": "r²SCAN", "starting_structure": "a guess, made by putting other elements into another crystal's structure, and relaxing or resizing it with learned potentials"}, "ground_state": {"method": "r²SCAN", "program": "our DFT code", "energy_above_hull_meV_per_atom": 0, "magnetic_order": "none"}, "notes_on_the_results": {"notes": ["The highest energy at which Ba 5p holds most of the states is −10.85 eV, and the next band begins 6.65 eV above that."]}, "run_times": {"this_property": ["Our DFT code, r²SCAN single point with density of states, 2 runs (16 atoms, 4×4×4 k-mesh, 648-point k-mesh for the density of states): 32 to 36 s each on 16 vCPUs (AMD EPYC).", "Of these, the runs added for the analysis of the shells (methods run: r²SCAN) used 8.5 vCPU-minutes.", "Of these, the runs added for the analysis of the band edges (methods run: r²SCAN) used 9.6 vCPU-minutes.", "A calculation may also rest on runs that weren't added for it."]}}